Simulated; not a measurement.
{"formula": "Y6Mg23S", "space_group": "Fm-3m", "property": "Bader charges", "method": {"name": "r²SCAN, with Bader's analysis of the density", "program": "our DFT code", "known_error": "In our tests on over 100 crystals, our DFT code's and VASP's mean charges of an element differed by 0.01 e in the median, and by about 0.3 e at most, in perchlorates, where our DFT code's match a calculation with all the electrons."}, "notes": ["A Bader charge is not an oxidation state: in a salt it's usually smaller, and in an alloy it also counts how the atoms share the space.", "Our own script averages the atoms' charges, and gives any maximum of the density on a bond between two like atoms of a non-metal or metalloid to those atoms.", "Electrons between the atoms, as in an electride, count as an atom's unless the density has a maximum there."], "caution": "Some of these results are doubtful; see the notes after them.", "structure": {"cell": {"a": 14.231}, "sites": [["Y", "24e", 0.3048, 0, 0], ["Mg", "4a", 0, 0, 0], ["Mg", "24d", 0, 0.25, 0.25], ["Mg", "32f", 0.1207, 0.1207, 0.1207], ["Mg", "32f", 0.3305, 0.3305, 0.3305], ["S", "4b", 0.5, 0.5, 0.5]], "relaxed_in": "r²SCAN", "starting_structure": "a guess, made by putting other elements into another crystal's structure, and relaxing or resizing it with learned potentials"}, "values": {"mean_charges_e": {"Y": 1.34, "Mg": null, "S": -1.85}, "mean_basin_volumes_Å3": {"Y": 21.5, "Mg": 20.5, "S": 28.3}, "electrons_outside_the_atoms_per_formula_unit": null}, "ground_state": {"method": "r²SCAN", "program": "our DFT code", "energy_above_hull_meV_per_atom": 0, "magnetic_order": "none"}, "notes_on_the_results": {"notes": ["The density has maxima away from the nuclei, whose 9.69 electrons per formula unit belong to no atom.", "Some are so faint that a small change of the density could remove them. Mg has +0.15 e with them and about −0.27 without, so its charge is not settled.", "The basins leave out 13% of the cell, where the density is under 0.001 electrons per bohr³ or belongs to no atom."]}, "run_times": {"this_property": ["Our DFT code, r²SCAN single point with Bader charges (30 atoms, 5×5×5 k-mesh): 34 s on 16 vCPUs (AMD EPYC)."]}}